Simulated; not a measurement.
{"series": "Adsorption of GaMe3 on bixbyite In₂O₃(111)", "what_changes": "how the surface is ended", "about": "These values are gathered from the members' own records, and the series may have further members that aren't given here. A pair of members is compared in the methods that have both. The methods disagree on it if two put it in opposite orders, each by more than any stated margin, and it's otherwise too close to tell if one is within that margin. Signs are counted likewise. A percentage is null where the mean size is within the margin. Agreement between methods doesn't show that they're right.", "quantities": [{"quantity": "adsorption energy, in eV", "methods_and_checks": ["Plane-wave PAW DFT, with one adsorbate in a periodic slab's cell. A learned potential proposed the poses, r²SCAN+rVV10 relaxed the best, and the other functionals took its lowest structure, which they relaxed again on metals and left as it was elsewhere, so another form may be lower in them. Each value is for the lowest structure found in which the adsorbate stays whole, counted from the clean slab and the free adsorbate, and is negative for binding. A member that reacted in every start, or in effect in its lowest structure, is missing. Reactions weren't searched for and no barrier was calculated, so a member with no remark on a lower product may be only metastable too. Members can also differ in their cell, as each one's coverage shows, and unlike surfaces in their slab's thickness and in how fully they're ended."], "members": [{"member": "bare bixbyite In₂O₃(111)", "note": "0.6 per nm²; Ga bonded to the surface's O at 2.02 Å; the search also met a lower product of a reaction, at -2.08 eV in r²SCAN+rVV10; that product may have a partly filled band, so its energy may depend more than usual on the coverage; its class is unchecked against measurements; its own record has a doubt", "r²SCAN+rVV10": -1.63, "rev-vdW-DF2": -1.19, "RPBE-D3": -0.98, "HSE06-D3": -1.65, "ωB97M-V": -1.62}, {"member": "fluorinated bixbyite In₂O₃(111), with 3.4 bridging F per nm²", "note": "0.6 per nm²; Ga bonded to the surface's O at 2.01 Å; the search also met a lower product of a reaction, at -1.44 eV in r²SCAN+rVV10; that product may have a partly filled band, so its energy may depend more than usual on the coverage; its class is unchecked against measurements; its own record has a doubt", "r²SCAN+rVV10": -1.41, "rev-vdW-DF2": -1.0, "RPBE-D3": -0.78, "HSE06-D3": -1.4, "ωB97M-V": -1.37}, {"member": "fluorinated bixbyite In₂O₃(111), with 10.1 F per nm²", "note": "0.6 per nm²; Ga bonded to the surface's F at 2.03 Å, with 1 In–F bond of the slab opened; the search also met a lower product of a reaction, at -2.47 eV in r²SCAN+rVV10; its class is unchecked against measurements", "r²SCAN+rVV10": -1.16, "rev-vdW-DF2": -0.87, "RPBE-D3": -0.7, "HSE06-D3": -1.18, "ωB97M-V": -1.04}, {"member": "hydroxylated bixbyite In₂O₃(111), with 3.4 bridging OH per nm²", "note": "0.6 per nm²; Ga bonded to the surface's O at 2.04 Å; the search also met a lower product of a reaction, at -1.67 eV in r²SCAN+rVV10; that product may have a partly filled band, so its energy may depend more than usual on the coverage; its class is unchecked against measurements; its own record has a doubt", "r²SCAN+rVV10": -1.54, "rev-vdW-DF2": -1.14, "RPBE-D3": -1.01, "HSE06-D3": -1.56, "ωB97M-V": -1.54}], "agreement": {"margin": 0.05, "all methods": {"on_each_member's_sign": {"agree": 4, "disagree": 0}, "on_each_pair's_order": {"agree": 5, "disagree": 0, "too_close_to_tell": 1}}, "rev-vdW-DF2 against r²SCAN+rVV10": {"on_each_member's_sign": {"agree": 4, "disagree": 0}, "on_each_pair's_order": {"agree": 5, "disagree": 0, "too_close_to_tell": 1}, "mean_difference": 0.385, "mean_absolute_difference_as_percent_of_the_mean_size": 26.8, "mean_absolute_difference_in_changes_between_members_as_percent_of_their_mean_size": 29.9}, "RPBE-D3 against r²SCAN+rVV10": {"on_each_member's_sign": {"agree": 4, "disagree": 0}, "on_each_pair's_order": {"agree": 5, "disagree": 0, "too_close_to_tell": 1}, "mean_difference": 0.567, "mean_absolute_difference_as_percent_of_the_mean_size": 39.5, "mean_absolute_difference_in_changes_between_members_as_percent_of_their_mean_size": 43.5}, "HSE06-D3 against r²SCAN+rVV10": {"on_each_member's_sign": {"agree": 4, "disagree": 0}, "on_each_pair's_order": {"agree": 6, "disagree": 0}, "mean_difference": -0.0125, "mean_absolute_difference_as_percent_of_the_mean_size": 1.2, "mean_absolute_difference_in_changes_between_members_as_percent_of_their_mean_size": 5.8}, "ωB97M-V against r²SCAN+rVV10": {"on_each_member's_sign": {"agree": 4, "disagree": 0}, "on_each_pair's_order": {"agree": 6, "disagree": 0}, "mean_difference": 0.0425, "mean_absolute_difference_as_percent_of_the_mean_size": 3.0, "mean_absolute_difference_in_changes_between_members_as_percent_of_their_mean_size": 25.3}}}]}